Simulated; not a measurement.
{"material": "Fm-3m Co₂FeAl(110) on Pm-3m KMgH₃(110)", "family": "metals on semiconductors and insulators", "design": {"substrate": "KMgH3", "film": "Co2FeAl", "fit": 1}, "method": "One abrupt interface between two stoichiometric slabs in vacuum, at 0 K, with the film strained to the substrate. Indices are on the axes of each space group's standard setting. Each crystal was relaxed beforehand in r²SCAN+rVV10 in VASP. The learned potential PET-MAD ranked its faces and endings, and with D3 chose the arrangement, and but for magnetic metals and some other magnets set the film's thinning and inner displacements and each slab's far face, which DFT holds as they are. r²SCAN+rVV10 in our DFT code (PAW, 480 eV, dipole correction) relaxed up to 6 Å on each side of the interface, and the same atoms of each slab alone, for up to three pairs of endings. The values are those of the pair with the highest work of separation less the cost of its two cuts, which is the potential's less what the bare slabs gain in DFT. Band edges are those of the unstrained bulk crystals in HSE06, plus any spin–orbit shift from r²SCAN in VASP, lined up by the atoms' potentials in each slab's middle, and followed to the interface along any field there.", "check_against_measurements": {"summary": "The barriers were compared with published measurements on 249 pairs, whatever face was measured and with a pair's two barriers related by its measured gap, and were 0.45 eV off for electrons and 0.53 for holes (root mean square), with the largest misses on wide gaps. Their differences between two substrates under one metal beat predicting none, though for electrons only narrowly without the gaps of over 5 eV, but those between two metals on one substrate didn't: they were 0.44 eV off against 0.38, though 70% of those measured at 0.2 eV or more had the right sign. The works were compared with those of 62 pairs, mostly from liquid drops on ceramics or glass and then raised by 28% (the median by which the solid metals' calculated surface energies exceed their liquids' measured surface tensions), and were 0.76 J/m² too high on average, most of all on nitrides, SiC and diamond, and their differences were worse than predicting none (1.04 against 0.54 J/m²). The dipole is unchecked. Where two metals' barriers were calculated to differ by 0.65 eV or more, the measured difference was typically a third of that, so a ranking of metals is the calculation's, and may not hold in real contacts. The 25 electron barriers that were calculated at 0.6 eV or less, with 1.5 eV or more for holes, were 0.5 eV too low on average. About a fifth of the library was added after this comparison: most of its magnets, ordered alloys and semimetals, every crystal of over 24 atoms, and those with Pr, Nd or a noble gas. Eleven electron barriers with those metals, seven of them Cr's, were then 0.77 eV off, or 0.43 without Cr on BN, which was 2.2 eV too low. Three more were stopped unfinished.", "properties": {"electron barrier": {"bar": "missed, with an error in a change of substrate of 0.63 eV, against a bar of 0.40 and 1.31 for predicting no change", "least_change_taken_as_resolved": "0.65 eV"}, "hole barrier": {"bar": "missed, with an error in a change of substrate of 0.80 eV, against a bar of 0.40 and 1.71 for predicting no change", "least_change_taken_as_resolved": "0.8 eV"}}, "failed": {"a barrier's change between two metals on one substrate": "an error of 0.44 eV, against a bar of 0.40 and 0.38 for predicting no change", "work of separation": "an error in a change of 1.04 J/m², against a bar of 0.45 and 0.54 for predicting no change"}}, "known_limit": "Against measurements of liquid metals on crystals with a gap, this method's works of separation did worse than predicting no change. They are those of ideal, clean faces, and can be many times the measured ones, above all on diamond, SiC and nitrides.", "warnings": ["Nothing tests how far the two crystals would react in time, or whether this interface could be grown. Other faces, endings or oxygen contents can give very different values."], "caution": "Some of these results are doubtful; see the notes after them.", "substrate": {"formula": "KMgH3", "space_group": "Pm-3m", "lattice_lengths_A": [3.974, 3.974, 3.974], "face": "(110)", "cells_in_the_ending": 1, "outer_planes_before_relaxing": "H, KMgH at 1.4 Å, H₂ at 2.8 Å (the cut goes through a plane of H₂, and leaves it partly filled, with H)", "on_the_relaxed_bare_face": "each element's outermost atom lies at a depth of 0.0 Å for H, 1.0 Å for K and 1.4 Å for Mg", "hse06_gap_eV": 3.62, "r2scan_rvv10_gap_without_spin_orbit_coupling_eV": 3.22, "spin_orbit_coupling_included": false, "bare_ionisation_energy_eV": 5.88, "bare_electron_affinity_eV": 2.27}, "film": {"formula": "Co2FeAl", "space_group": "Fm-3m", "lattice_lengths_A": [5.644, 5.644, 5.644], "face": "(110)", "cells_in_the_ending": 1, "outer_planes_before_relaxing": "Co₂FeAl, Co₂FeAl at 2.0 Å", "on_the_relaxed_bare_face": "each element's outermost atom lies at a depth of 0.0 Å for Al, 0.1 Å for Co and 0.1 Å for Fe", "note": "The lattice lengths are the unstrained crystal's, and the bare levels the strained film's.", "bare_work_function_eV": 4.86}, "fit": "1 cell of Co₂FeAl(110) on 1 of KMgH₃(110), with [1-10] along [001], in 22.3 Å² and 59 atoms; the film is strained by −0.4% and −0.4% in the plane and +0.5% along its normal", "values": {"electron_barrier_eV": 0.31, "hole_barrier_eV": 3.31, "work_of_separation_J_per_m2": 1.36, "shortest_distance_across_A": 1.63, "interface_dipole_eV": 2.28}, "standard_errors": {}, "definitions": {"electron_barrier_eV": "The substrate's conduction edge less the Fermi level.", "hole_barrier_eV": "The Fermi level less the substrate's valence edge.", "work_of_separation_J_per_m2": "The energy to part the interface into two relaxed slabs, with the film still strained.", "shortest_distance_across_A": "The shortest distance between an atom of the substrate and one of the film.", "interface_dipole_eV": "How far joining raises the film's levels against the substrate's, from where a common vacuum level puts them."}, "search": ["the learned potential PET-MAD, with D3's dispersion, relaxed 32 placings, and has a work of separation of 1.67 J/m² for this one", "KMgH₃ ends, before relaxing and in one cell of its face, in H, KMgH at 1.4 Å, H₂ at 2.8 Å (the cut goes through a plane of H₂, and leaves it partly filled, with H)", "Co₂FeAl ends, before relaxing and in one cell of its face, in Co₂FeAl, Co₂FeAl at 2.0 Å", "the potential has no spin, and was given Ni in place of Co and Cr in place of Fe", "in the search, ferromagnetic Co₂FeAl kept its bulk's structure throughout"], "other_endings": [], "bonding": "shortest distance across 1.63 Å (Fe–H, the film's atom first); contacts within 1.17 times their covalent radii and 0.7 Å of both atoms' shortest: Fe–H 4.5 per nm² at 1.63 Å, Co–H 4.5 per nm² at 1.74 Å, Co–K 4.5 per nm² at 2.85 Å, Al–Mg 4.5 per nm² at 2.91 Å", "structure": {"cell_A": [[3.974, 0.0, 0.0], [0.0, 5.619, 0.0], [0.0, 0.0, 44.8]], "symbols": "H K Mg H H H K Mg H H H K Mg H H H K Mg H H H K Mg H H H K Mg H H H K Mg H H Co Co Fe Al Co Co Fe Al Co Co Fe Al Co Co Fe Al Co Co Fe Al Co Co Fe Al", "substrate_atoms": 35, "positions_from_the_learned_potential_A": [[1.99, 4.11, 6.95], [3.97, 5.52, 7.97], [1.99, 2.91, 8.31], [3.97, 2.63, 8.3], [1.98, 1.32, 9.49], [1.98, 4.16, 9.72], [3.97, 2.78, 11.02], [1.99, 5.61, 10.98], [3.97, 0.01, 11.0], [1.99, 4.21, 12.4], [1.99, 1.4, 12.4], [0.0, 0.0, 13.81], [1.99, 2.81, 13.81], [0.0, 2.81, 13.81], [1.99, 1.4, 15.21], [1.99, 4.21, 15.21], [0.0, 2.81, 16.62], [1.99, 0.0, 16.62], [0.0, 0.0, 16.62], [1.99, 4.21, 18.02], [1.99, 1.4, 18.02], [0.0, 0.0, 19.43], [1.99, 2.81, 19.43], [0.0, 2.81, 19.43], [1.99, 1.41, 20.84], [1.99, 4.22, 20.82], [0.0, 2.8, 22.23], [1.99, 5.61, 22.21], [0.0, 0.01, 22.21], [1.99, 4.22, 23.61], [1.99, 1.38, 23.71], [3.97, 0.0, 24.9], [1.99, 2.87, 25.07], [0.0, 2.78, 24.87], [1.99, 4.41, 26.21], [2.0, 5.52, 37.85], [2.0, 2.71, 37.85], [0.01, 1.3, 37.85], [0.01, 4.11, 37.85], [0.01, 2.71, 35.85], [0.01, 5.52, 35.85], [2.0, 4.11, 35.85], [2.0, 1.3, 35.85], [2.0, 5.52, 33.84], [2.0, 2.71, 33.84], [0.01, 1.3, 33.84], [0.01, 4.11, 33.84], [0.01, 2.71, 31.84], [0.01, 5.52, 31.84], [2.0, 4.11, 31.84], [2.0, 1.3, 31.84], [2.0, 5.52, 29.83], [2.0, 2.71, 29.83], [0.01, 1.3, 29.83], [0.01, 4.11, 29.83], [0.01, 2.71, 27.83], [0.01, 5.52, 27.83], [2.0, 4.11, 27.83], [2.0, 1.3, 27.83]], "relaxed_positions_A": [[1.99, 4.11, 6.95], [3.97, 5.52, 7.97], [1.99, 2.91, 8.31], [3.97, 2.63, 8.3], [1.98, 1.32, 9.49], [1.98, 4.16, 9.72], [3.97, 2.78, 11.02], [1.99, 5.61, 10.98], [3.97, 0.01, 11.0], [1.99, 4.21, 12.4], [1.99, 1.4, 12.4], [0.0, 0.0, 13.81], [1.99, 2.81, 13.81], [0.0, 2.81, 13.81], [1.99, 1.4, 15.21], [1.99, 4.21, 15.21], [0.0, 2.81, 16.62], [1.99, 0.0, 16.62], [0.0, 0.0, 16.62], [1.99, 4.21, 18.02], [1.99, 1.4, 18.02], [0.0, 0.0, 19.43], [1.99, 2.81, 19.43], [0.0, 2.81, 19.43], [1.99, 1.41, 20.84], [1.99, 4.21, 20.82], [0.0, 2.8, 22.26], [1.99, 5.61, 22.23], [0.0, -0.0, 22.21], [1.99, 4.15, 23.63], [1.99, 1.42, 23.72], [3.97, -0.01, 24.88], [1.99, 2.85, 25.26], [0.0, 2.66, 25.6], [1.98, 4.61, 26.09], [1.99, 5.46, 37.64], [1.99, 2.65, 37.64], [0.01, 1.25, 37.64], [0.01, 4.06, 37.64], [0.01, 2.65, 35.63], [0.01, 5.46, 35.63], [1.99, 4.06, 35.63], [1.99, 1.25, 35.63], [1.99, 5.46, 33.63], [1.99, 2.65, 33.63], [0.01, 1.25, 33.63], [0.01, 4.06, 33.63], [0.01, 2.65, 31.62], [0.01, 5.46, 31.62], [1.99, 4.06, 31.63], [1.99, 1.25, 31.63], [1.99, 5.44, 29.65], [1.99, 2.66, 29.61], [0.01, 1.25, 29.62], [0.01, 4.01, 29.6], [0.01, 2.64, 27.33], [0.01, 5.47, 27.72], [1.99, 4.09, 27.64], [1.99, 1.25, 27.69]], "largest_force_eV_per_A": 0.025}, "notes_on_the_results": {"warnings": ["KMgH₃'s bare levels, and so the dipole, are those of its partly filled plane, and may be far from a real surface's. So may the line-up, where the crystals hardly bond."]}, "run_times": ["structure search with the learned potential PET-MAD and D3 (59 atoms): 186 s on 16 vCPUs (AMD EPYC).", "r²SCAN+rVV10 potentials and edges of a bulk crystal in our DFT code (5 atoms): 7 s on 16 vCPUs (AMD EPYC).", "HSE06 band edges of a bulk crystal in our DFT code (5 atoms): 4 s on 16 vCPUs (Intel Xeon).", "r²SCAN+rVV10 relaxation of a slab in our DFT code, 4 runs (24 to 59 atoms): 15 to 1,058 s each on 16 vCPUs (AMD EPYC, Intel Xeon).", "r²SCAN+rVV10 single point of a slab in our DFT code, 3 runs (24 to 59 atoms): 40 to 497 s each on 16 vCPUs (Intel Xeon)."]}